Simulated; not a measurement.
{"title": "Ordered monolayers of R–SH (R = phenyl) on bare Al(111)", "method": "Plane-wave PAW DFT in VASP 6.6.1, at 0 K with no vibrations. rev-vdW-DF2 relaxed the structures, and r²SCAN+rVV10, optB88-vdW and BEEF-vdW are single points on those. The three vdW-DFs use VASP's recommended PAW datasets at 500 eV, and r²SCAN+rVV10 harder ones at 600 eV. The single points have real-space projectors, a dipole correction and on a metal a finer mesh of k-points than the relaxations. Smearing is Gaussian, of 0.15 eV on a metal and otherwise 0.03, and energies are extrapolated to none. At each density, rigid molecules with extended chains were packed from random starts, the learned potential PET-MAD-S with D3 relaxed and varied the best of those, and DFT relaxed the lowest few. The free molecule is the lowest of up to four conformers, with its chain extended.", "known_errors": "This kind of calculation missed our marks against measured monolayers, each of which was compared at its measured density, or else at the one with the lowest energy per molecule. For 33 layers the change of work function was off by 0.5 to 0.6 eV (69 to 87%, by the functional), mostly too negative, which is about as poor as guessing one value. Only 8 of those were measured from a clean face, and there rev-vdW-DF2 was off by 0.4 eV (56%). The tilts of 22 were off by 23° (109%), mostly too large. The thicknesses of 13 were off by 18%, and the densities of 18 by 19%, both mostly too small. The energies are unchecked. A second, harder search of 55 random layers found a packing over 0.1 eV lower for 3 of them, by up to 0.3 eV (16%). It moved their changes of work function, which depend strongly on the packing, by about 0.14 eV (12%) on average, and by up to 1.6 eV. Finer k-points moved 16 layers' energies by at most 0.02 eV (0.3% on average). The layer is a perfect crystal with at most three molecules in its cell, on a flat face. So small a cell can space the heads unevenly, which overstates a layer's crowding. A real layer has disordered chains, domains and pinholes, and may rebuild the face, as thiolates do on Cu, Ag and Au by binding adatoms. The search started from the stated form of the head, with acidic protons free to move, so another form may be lower. No barrier to forming the layer, or to its falling apart, was calculated. The energies leave out the entropy that a gas loses on binding, and any solvent, so they don't by themselves say which density forms. ", "face": {"name": "bare Al(111)", "made": "The slab was cut from the bulk crystal, with 4 atomic layers. The lowest 2 are held at the bulk's places. It keeps the lattice constants of r²SCAN+rVV10, and was relaxed again in each layer's own cell.", "known_error": "This slab is thin: in single points with six more planes, three layers bound 0.05 to 0.14 eV (3 to 4%) more weakly, and their changes of work function were up to 0.1 eV (8%) more negative."}, "molecule": {"formula": "C₆H₆S", "smiles": "Sc1ccccc1", "R": "phenyl"}, "equation": "R–SH → RS* + ½ H₂", "notation": "* marks what is on the face, and a negative energy is downhill from the clean face and the gas. A tilt is from the face's normal, and the thickness runs from the clean face's highest atom to each molecule's highest, both other than H, and is averaged over the cell's molecules. The change of work function is that of the vacuum level over the face, against that under the slab.", "layers": [{"molecules_per_nm²": 4.84, "area_per_molecule_Å²": 20.7, "molecules_in_the_cell": 2, "k_points": "6×8", "energy_of_the_equation_per_molecule_eV": {"rev-vdW-DF2": -1.3, "r²SCAN+rVV10": -1.29, "optB88-vdW": -1.45, "BEEF-vdW": -0.95}, "energy_per_area_in_rev-vdW-DF2_eV_per_nm²": -6.3, "change_of_work_function_eV": {"rev-vdW-DF2": -0.81, "r²SCAN+rVV10": -0.91, "optB88-vdW": -0.74, "BEEF-vdW": -0.73}, "work_function_of_the_clean_slab_eV": {"rev-vdW-DF2": 4.24, "r²SCAN+rVV10": 4.16, "optB88-vdW": 4.21, "BEEF-vdW": 4.28}, "tilt_of_each_tail_degrees": [20, 37], "thickness_Å": 6.0, "each_molecule's_bonds_to_the_face_Å": ["S–Al 2.41, S–Al 2.47", "S–Al 2.42, S–Al 2.62"], "packings_relaxed_with_the_potential": 66, "DFT's_other_packings_above_it_eV_per_molecule": [0.02, 0.06]}, {"molecules_per_nm²": 4.15, "area_per_molecule_Å²": 24.1, "molecules_in_the_cell": 2, "k_points": "4×9", "energy_of_the_equation_per_molecule_eV": {"rev-vdW-DF2": -1.4, "r²SCAN+rVV10": -1.37, "optB88-vdW": -1.55, "BEEF-vdW": -1.1}, "energy_per_area_in_rev-vdW-DF2_eV_per_nm²": -5.8, "change_of_work_function_eV": {"rev-vdW-DF2": -0.65, "r²SCAN+rVV10": -0.75, "optB88-vdW": -0.6, "BEEF-vdW": -0.59}, "work_function_of_the_clean_slab_eV": {"rev-vdW-DF2": 4.23, "r²SCAN+rVV10": 4.15, "optB88-vdW": 4.21, "BEEF-vdW": 4.27}, "tilt_of_each_tail_degrees": [38, 32], "thickness_Å": 5.7, "each_molecule's_bonds_to_the_face_Å": ["S–Al 2.43, S–Al 2.51", "S–Al 2.42, S–Al 2.48"], "packings_relaxed_with_the_potential": 58, "DFT's_other_packings_above_it_eV_per_molecule": [0.04, 0.1]}, {"molecules_per_nm²": 3.63, "area_per_molecule_Å²": 27.6, "molecules_in_the_cell": 1, "k_points": "7×8", "energy_of_the_equation_per_molecule_eV": {"rev-vdW-DF2": -1.44, "r²SCAN+rVV10": -1.39, "optB88-vdW": -1.59, "BEEF-vdW": -1.17}, "energy_per_area_in_rev-vdW-DF2_eV_per_nm²": -5.2, "change_of_work_function_eV": {"rev-vdW-DF2": -0.58, "r²SCAN+rVV10": -0.65, "optB88-vdW": -0.53, "BEEF-vdW": -0.5}, "work_function_of_the_clean_slab_eV": {"rev-vdW-DF2": 4.25, "r²SCAN+rVV10": 4.17, "optB88-vdW": 4.23, "BEEF-vdW": 4.29}, "tilt_of_each_tail_degrees": [42], "thickness_Å": 5.4, "each_molecule's_bonds_to_the_face_Å": ["S–Al 2.45, S–Al 2.46"], "packings_relaxed_with_the_potential": 52, "DFT's_other_packings_above_it_eV_per_molecule": [0.01, 0.05]}], "between_the_densities": {"molecules_per_nm²_with_the_lowest_energy_per_molecule": {"rev-vdW-DF2": 3.63, "r²SCAN+rVV10": 3.63, "optB88-vdW": 3.63, "BEEF-vdW": 3.63}, "one_density_is_within_0.05_eV_of_the_lowest_in_every_method": true, "energy_of_each_added_molecule_eV": {"from 3.63 to 4.15 per nm²": {"rev-vdW-DF2": -1.1, "r²SCAN+rVV10": -1.2, "optB88-vdW": -1.3, "BEEF-vdW": -0.6}, "from 4.15 to 4.84 per nm²": {"rev-vdW-DF2": -0.7, "r²SCAN+rVV10": -0.9, "optB88-vdW": -0.8, "BEEF-vdW": -0.1}}, "note": "An added molecule's energy is a small difference between two layers, which magnifies their errors several times."}, "structure_of_one_layer": {"molecules_per_nm²": 4.15, "cell_Å": [[-9.871, -2.442, 0.0], [0.0, -4.885, 0.0], [0.0, 0.0, 30.0]], "atoms_Å": ["Al -2.82 -3.26 1.00 held", "Al -1.41 -4.07 3.30 held", "Al -0.03 -0.00 5.71", "Al -8.45 -3.31 7.88", "Al 0.00 -3.26 1.00 held", "Al -8.46 -6.51 3.30 held", "Al -7.03 -2.46 5.62", "Al -5.60 -3.29 8.18", "Al -1.41 -0.81 1.00 held", "Al 0.00 -1.63 3.30 held", "Al -8.44 -4.93 5.61", "Al -7.01 -5.79 8.15", "Al -7.05 -5.70 1.00 held", "Al -5.64 -1.63 3.30 held", "Al -4.24 -2.47 5.61", "Al -2.84 -3.29 7.87", "Al -8.46 -3.26 1.00 held", "Al -7.05 -4.07 3.30 held", "Al -5.66 -4.89 5.74", "Al -4.19 -5.78 7.95", "Al -5.64 -3.26 1.00 held", "Al -4.23 -4.07 3.30 held", "Al -2.80 -4.92 5.60", "Al -1.40 -0.93 8.11", "Al -4.23 -5.70 1.00 held", "Al -2.82 -1.63 3.30 held", "Al -1.37 -2.46 5.60", "Al 0.06 -3.30 8.18", "S -6.56 -4.33 10.15", "C -5.35 -4.81 11.37", "C -5.62 -5.92 12.18", "C -4.81 -6.19 13.29", "C -3.72 -5.37 13.57", "C -3.42 -4.30 12.72", "C -4.23 -4.02 11.63", "H -6.45 -6.58 11.93", "H -5.03 -7.05 13.92", "H -3.08 -5.58 14.43", "H -2.54 -3.68 12.92", "H -4.01 -3.16 10.99", "S -1.08 0.45 10.08", "C -0.25 -0.31 11.47", "C 0.88 0.29 12.05", "C 1.39 -0.23 13.24", "C 0.80 -1.34 13.84", "C -0.31 -1.94 13.25", "C -0.84 -1.43 12.06", "H 1.32 1.17 11.58", "H 2.25 0.26 13.71", "H 1.21 -1.73 14.78", "H -0.77 -2.81 13.72", "H -1.72 -1.89 11.61"]}, "run_times": ["rev-vdW-DF2 relaxation of a molecule in VASP, with the learned potential PET-MAD-S choosing the steps (13 atoms): 258 s on 32 vCPUs (AMD EPYC).", "single points of a molecule in VASP, in rev-vdW-DF2, optB88-vdW, BEEF-vdW (13 atoms): 193 s on 32 vCPUs (AMD EPYC).", "single points of a molecule in VASP, in r²SCAN+rVV10 (13 atoms): 223 s on 32 vCPUs (AMD EPYC).", "rev-vdW-DF2 relaxation of a molecule in VASP, with the learned potential PET-MAD-S choosing the steps (2 atoms): 160 s on 8 vCPUs (AMD EPYC).", "single points of a molecule in VASP, in rev-vdW-DF2, optB88-vdW, BEEF-vdW (2 atoms): 206 s on 8 vCPUs (AMD EPYC).", "single points of a molecule in VASP, in r²SCAN+rVV10 (2 atoms): 183 s on 8 vCPUs (AMD EPYC).", "search over packings with the learned potential PET-MAD-S and D3, 2 runs (48 to 52 atoms): 184 to 257 s each on 32 vCPUs (AMD EPYC, Intel Xeon).", "rev-vdW-DF2 relaxation in VASP, with the learned potential PET-MAD-S choosing the steps, 15 runs (16 to 48 atoms): 341 to 1,797 s each on 16 vCPUs (AMD EPYC, Intel Xeon).", "single points in VASP, in rev-vdW-DF2, optB88-vdW, BEEF-vdW, 10 runs (16 to 48 atoms): 315 to 1,246 s each on 16 vCPUs (AMD EPYC, Intel Xeon).", "single points in VASP, in r²SCAN+rVV10, 6 runs (16 to 52 atoms): 460 to 1,542 s each on 32 vCPUs (AMD EPYC, Intel Xeon).", "single points in VASP, in rev-vdW-DF2, with spin, 2 runs (28 to 48 atoms): 288 to 825 s each on 16 vCPUs (AMD EPYC).", "rev-vdW-DF2 relaxation in VASP, with the learned potential PET-MAD-S choosing the steps, 3 runs (52 atoms): 707 to 1,238 s each on 32 vCPUs (AMD EPYC, Intel Xeon).", "single points in VASP, in rev-vdW-DF2, optB88-vdW, BEEF-vdW, 2 runs (52 atoms): 739 to 1,045 s each on 32 vCPUs (Intel Xeon).", "single points in VASP, in rev-vdW-DF2, with spin (52 atoms): 329 s on 32 vCPUs (AMD EPYC).", "search over packings with the learned potential PET-MAD-S and D3 (28 atoms): 90 s on 16 vCPUs (Intel Xeon)."]}